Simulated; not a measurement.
{"material": "P4/mmm NbRu(101) on P-3m1 BaMg₂Sb₂(10-11)", "family": "metals on semiconductors and insulators", "design": {"substrate": "BaMg2Sb2", "film": "NbRu", "fit": 1}, "method": "One abrupt interface between two stoichiometric slabs in vacuum, at 0 K, with the film strained to the substrate. Indices are on the axes of each space group's standard setting. Each crystal was relaxed beforehand in r²SCAN+rVV10 in VASP. The learned potential PET-MAD ranked its faces and endings, and with D3 chose the arrangement, and but for magnetic metals and some other magnets set the film's thinning and inner displacements and each slab's far face, which DFT holds as they are. r²SCAN+rVV10 in our DFT code (PAW, 480 eV, dipole correction) relaxed up to 6 Å on each side of the interface, and the same atoms of each slab alone, for up to three pairs of endings. The values are those of the pair with the highest work of separation less the cost of its two cuts, which is the potential's less what the bare slabs gain in DFT. Band edges are those of the unstrained bulk crystals in HSE06, plus any spin–orbit shift from r²SCAN in VASP, lined up by the atoms' potentials in each slab's middle, and followed to the interface along any field there.", "check_against_measurements": {"summary": "The barriers were compared with published measurements on 249 pairs, whatever face was measured and with a pair's two barriers related by its measured gap, and were 0.45 eV off for electrons and 0.53 for holes (root mean square), with the largest misses on wide gaps. Their differences between two substrates under one metal beat predicting none, though for electrons only narrowly without the gaps of over 5 eV, but those between two metals on one substrate didn't: they were 0.44 eV off against 0.38, though 70% of those measured at 0.2 eV or more had the right sign. The works were compared with those of 62 pairs, mostly from liquid drops on ceramics or glass and then raised by 28% (the median by which the solid metals' calculated surface energies exceed their liquids' measured surface tensions), and were 0.76 J/m² too high on average, most of all on nitrides, SiC and diamond, and their differences were worse than predicting none (1.04 against 0.54 J/m²). The dipole is unchecked. Where two metals' barriers were calculated to differ by 0.65 eV or more, the measured difference was typically a third of that, so a ranking of metals is the calculation's, and may not hold in real contacts. The 25 electron barriers that were calculated at 0.6 eV or less, with 1.5 eV or more for holes, were 0.5 eV too low on average. About a fifth of the library was added after this comparison: most of its magnets, ordered alloys and semimetals, every crystal of over 24 atoms, and those with Pr, Nd or a noble gas. Eleven electron barriers with those metals, seven of them Cr's, were then 0.77 eV off, or 0.43 without Cr on BN, which was 2.2 eV too low. Three more were stopped unfinished.", "properties": {"electron barrier": {"bar": "missed, with an error in a change of substrate of 0.63 eV, against a bar of 0.40 and 1.31 for predicting no change", "least_change_taken_as_resolved": "0.65 eV"}, "hole barrier": {"bar": "missed, with an error in a change of substrate of 0.80 eV, against a bar of 0.40 and 1.71 for predicting no change", "least_change_taken_as_resolved": "0.8 eV"}}, "failed": {"a barrier's change between two metals on one substrate": "an error of 0.44 eV, against a bar of 0.40 and 0.38 for predicting no change", "work of separation": "an error in a change of 1.04 J/m², against a bar of 0.45 and 0.54 for predicting no change"}}, "known_limit": "Against measurements of liquid metals on crystals with a gap, this method's works of separation did worse than predicting no change. They are those of ideal, clean faces, and can be many times the measured ones, above all on diamond, SiC and nitrides.", "warnings": ["Nothing tests how far the two crystals would react in time, or whether this interface could be grown. Other faces, endings or oxygen contents can give very different values."], "substrate": {"formula": "BaMg2Sb2", "space_group": "P-3m1", "lattice_lengths_A": [4.776, 4.776, 8.149], "face": "(10-11)", "cells_in_the_ending": 1, "outer_planes_before_relaxing": "Mg, BaSb at 1.0 Å, Sb at 1.3 Å, Mg at 2.1 Å", "on_the_relaxed_bare_face": "each element's outermost atom lies at a depth of 0.0 Å for Mg, 0.3 Å for Sb and 0.6 Å for Ba", "hse06_gap_eV": 1.17, "r2scan_rvv10_gap_without_spin_orbit_coupling_eV": 1.16, "spin_orbit_coupling_included": true, "bare_ionisation_energy_eV": 3.87, "bare_electron_affinity_eV": 2.7}, "film": {"formula": "NbRu", "space_group": "P4/mmm", "lattice_lengths_A": [3.039, 3.039, 3.399], "face": "(101)", "cells_in_the_ending": 1, "outer_planes_before_relaxing": "NbRu, NbRu at 2.3 Å", "on_the_relaxed_bare_face": "each element's outermost atom lies at a depth of 0.0 Å for Nb and 0.2 Å for Ru", "note": "The lattice lengths are the unstrained crystal's, and the bare levels the strained film's.", "bare_work_function_eV": 4.43}, "fit": "6 cells of NbRu(101) on 2 of BaMg₂Sb₂(10-11), with [10-1] along [1-210], in 87.3 Å² and 132 atoms; the film is strained by +4.8% and +0.2% in the plane and −3.1% along its normal", "values": {"electron_barrier_eV": 0.19, "hole_barrier_eV": 0.98, "work_of_separation_J_per_m2": 1.53, "shortest_distance_across_A": 2.64, "interface_dipole_eV": 1.53}, "standard_errors": {}, "definitions": {"electron_barrier_eV": "The substrate's conduction edge less the Fermi level.", "hole_barrier_eV": "The Fermi level less the substrate's valence edge.", "work_of_separation_J_per_m2": "The energy to part the interface into two relaxed slabs, with the film still strained.", "shortest_distance_across_A": "The shortest distance between an atom of the substrate and one of the film.", "interface_dipole_eV": "How far joining raises the film's levels against the substrate's, from where a common vacuum level puts them."}, "search": ["the learned potential PET-MAD, with D3's dispersion, relaxed 32 placings, and has a work of separation of 1.81 J/m² for this one", "BaMg₂Sb₂ ends, before relaxing and in one cell of its face, in Mg, BaSb at 1.0 Å, Sb at 1.3 Å, Mg at 2.1 Å", "NbRu ends, before relaxing and in one cell of its face, in NbRu, NbRu at 2.3 Å"], "other_endings": [], "bonding": "shortest distance across 2.64 Å (Ru–Mg, the film's atom first); contacts within 1.17 times their covalent radii and 0.7 Å of both atoms' shortest: Ru–Mg 2.3 per nm² at 2.64–2.67 Å, Nb–Mg 2.3 per nm² at 2.87–2.88 Å, Nb–Sb 9.2 per nm² at 2.93–3.45 Å, Ru–Sb 4.6 per nm² at 2.94–3.12 Å, Ru–Ba 2.3 per nm² at 3.13–3.14 Å, Nb–Ba 4.6 per nm² at 3.52–3.64 Å", "structure": {"cell_A": [[4.776, 0.0, 0.0], [0.0, 18.277, 0.0], [0.0, 0.0, 46.08]], "symbols": "Mg Sb Ba Sb Mg Mg Sb Ba Sb Mg Mg Sb Ba Sb Mg Mg Sb Ba Sb Mg Mg Sb Ba Sb Mg Mg Sb Ba Sb Mg Mg Sb Ba Sb Mg Mg Sb Ba Sb Mg Mg Sb Ba Sb Mg Mg Sb Ba Sb Mg Mg Sb Ba Sb Mg Mg Sb Ba Sb Mg Nb Ru Nb Ru Nb Ru Nb Ru Nb Ru Nb Ru Nb Ru Nb Ru Nb Ru Nb Ru Nb Ru Nb Ru Nb Ru Nb Ru Nb Ru Nb Ru Nb Ru Nb Ru Nb Ru Nb Ru Nb Ru Nb Ru Nb Ru Nb Ru Nb Ru Nb Ru Nb Ru Nb Ru Nb Ru Nb Ru Nb Ru Nb Ru Nb Ru Nb Ru Nb Ru Nb Ru", "substrate_atoms": 60, "positions_from_the_learned_potential_A": [[2.39, 4.94, 6.68], [0.0, 6.35, 7.03], [2.39, 8.93, 7.26], [2.39, 2.32, 7.51], [0.0, 3.67, 8.41], [0.0, 6.78, 9.9], [2.39, 8.21, 10.71], [2.39, 1.65, 10.98], [4.78, 4.23, 11.22], [2.39, 5.63, 12.05], [2.39, 8.68, 13.6], [2.39, 0.95, 14.43], [0.0, 3.52, 14.67], [2.39, 6.1, 14.91], [0.0, 7.5, 15.74], [2.39, 1.41, 17.28], [0.0, 2.82, 18.12], [2.39, 5.39, 18.36], [4.78, 7.97, 18.59], [0.0, 0.24, 19.43], [4.78, 3.29, 20.97], [2.39, 4.69, 21.8], [0.03, 7.25, 22.03], [4.73, 0.67, 22.24], [2.34, 2.07, 22.94], [2.35, 5.17, 24.64], [0.12, 6.43, 25.82], [4.4, 18.16, 25.59], [2.16, 2.46, 25.78], [4.51, 3.69, 26.18], [0.0, 14.08, 6.68], [2.39, 15.48, 7.03], [0.0, 18.07, 7.26], [0.0, 11.46, 7.51], [2.39, 12.81, 8.41], [2.39, 15.92, 9.9], [0.0, 17.35, 10.71], [0.0, 10.79, 10.98], [2.39, 13.36, 11.22], [0.0, 14.77, 12.05], [4.78, 17.82, 13.6], [0.0, 10.09, 14.43], [2.39, 12.66, 14.67], [4.78, 15.24, 14.91], [2.39, 16.64, 15.74], [4.78, 10.55, 17.28], [2.39, 11.96, 18.12], [-0.0, 14.53, 18.36], [2.39, 17.11, 18.59], [2.39, 9.38, 19.43], [2.39, 12.42, 20.97], [0.0, 13.83, 21.8], [2.36, 16.39, 22.03], [2.42, 9.81, 22.24], [0.04, 11.21, 22.95], [0.04, 14.31, 24.64], [2.27, 15.57, 25.8], [2.75, 9.01, 25.58], [0.21, 11.59, 25.81], [2.63, 12.81, 26.13], [4.33, 13.71, 39.4], [1.98, 15.23, 39.21], [1.94, 13.7, 37.21], [4.37, 15.23, 37.25], [4.18, 13.7, 34.99], [1.79, 15.22, 34.99], [1.74, 13.69, 32.69], [4.21, 15.22, 32.91], [3.57, 13.74, 30.57], [1.15, 15.23, 30.42], [1.07, 13.82, 28.24], [3.6, 15.25, 28.45], [4.33, 16.76, 39.4], [1.98, 18.27, 39.21], [1.94, 16.75, 37.21], [4.37, 18.27, 37.25], [4.18, 16.75, 34.99], [1.79, 18.27, 34.99], [1.74, 16.72, 32.71], [4.19, 18.27, 32.92], [3.68, 16.73, 30.65], [1.24, 0.01, 30.55], [1.3, 16.81, 28.37], [3.67, 0.01, 28.67], [4.33, 1.53, 39.4], [1.98, 3.04, 39.21], [1.94, 1.52, 37.21], [4.37, 3.04, 37.25], [4.18, 1.52, 34.99], [1.79, 3.04, 34.99], [1.73, 1.52, 32.74], [4.23, 3.06, 32.9], [3.71, 1.54, 30.71], [1.22, 3.08, 30.47], [1.27, 1.55, 28.38], [3.6, 3.01, 28.58], [4.33, 4.57, 39.4], [1.98, 6.09, 39.21], [1.94, 4.57, 37.21], [4.37, 6.09, 37.25], [4.18, 4.56, 34.99], [1.79, 6.09, 34.99], [1.77, 4.58, 32.68], [4.22, 6.08, 32.9], [3.73, 4.58, 30.58], [1.2, 6.11, 30.42], [1.41, 4.66, 28.25], [3.6, 6.1, 28.46], [4.33, 7.62, 39.4], [1.98, 9.14, 39.21], [1.94, 7.61, 37.21], [4.37, 9.14, 37.25], [4.18, 7.61, 34.99], [1.79, 9.13, 34.99], [1.72, 7.63, 32.72], [4.14, 9.13, 32.92], [3.63, 7.59, 30.65], [1.13, 9.16, 30.52], [1.18, 7.67, 28.38], [3.5, 9.15, 28.67], [4.33, 10.67, 39.4], [1.98, 12.18, 39.21], [1.94, 10.66, 37.21], [4.37, 12.18, 37.25], [4.18, 10.66, 34.99], [1.79, 12.18, 34.99], [1.68, 10.66, 32.72], [4.17, 12.2, 32.9], [3.62, 10.7, 30.7], [1.13, 12.22, 30.44], [1.19, 10.71, 28.37], [3.58, 12.16, 28.55]], "relaxed_positions_A": [[2.39, 4.94, 6.68], [0.0, 6.35, 7.03], [2.39, 8.93, 7.26], [2.39, 2.32, 7.51], [0.0, 3.67, 8.41], [0.0, 6.78, 9.9], [2.39, 8.21, 10.71], [2.39, 1.65, 10.98], [4.78, 4.23, 11.22], [2.39, 5.63, 12.05], [2.39, 8.68, 13.6], [2.39, 0.95, 14.43], [0.0, 3.52, 14.67], [2.39, 6.1, 14.91], [0.0, 7.5, 15.74], [2.39, 1.41, 17.28], [0.0, 2.82, 18.12], [2.39, 5.39, 18.36], [4.78, 7.97, 18.59], [0.0, 0.24, 19.43], [4.78, 3.29, 20.97], [2.39, 4.69, 21.8], [0.02, 7.24, 22.1], [4.75, 0.68, 22.22], [2.35, 2.08, 22.98], [2.34, 5.21, 24.7], [0.09, 6.49, 25.85], [4.47, 18.21, 25.62], [2.18, 2.48, 25.82], [4.54, 3.74, 26.18], [0.0, 14.08, 6.68], [2.39, 15.48, 7.03], [0.0, 18.07, 7.26], [0.0, 11.46, 7.51], [2.39, 12.81, 8.41], [2.39, 15.92, 9.9], [0.0, 17.35, 10.71], [0.0, 10.79, 10.98], [2.39, 13.36, 11.22], [0.0, 14.77, 12.05], [4.78, 17.82, 13.6], [0.0, 10.09, 14.43], [2.39, 12.66, 14.67], [4.78, 15.24, 14.91], [2.39, 16.64, 15.74], [4.78, 10.55, 17.28], [2.39, 11.96, 18.12], [0.0, 14.53, 18.36], [2.39, 17.11, 18.59], [2.39, 9.38, 19.43], [2.39, 12.42, 20.97], [0.0, 13.83, 21.8], [2.37, 16.38, 22.09], [2.42, 9.82, 22.22], [0.05, 11.22, 22.99], [0.05, 14.34, 24.69], [2.31, 15.62, 25.81], [2.71, 9.07, 25.6], [0.2, 11.62, 25.83], [2.62, 12.87, 26.14], [4.32, 13.73, 39.42], [1.98, 15.24, 39.23], [1.94, 13.72, 37.23], [4.36, 15.24, 37.26], [4.18, 13.72, 35.01], [1.79, 15.24, 35.01], [1.73, 13.71, 32.71], [4.18, 15.24, 32.94], [3.57, 13.73, 30.67], [1.08, 15.24, 30.47], [1.06, 13.79, 28.37], [3.61, 15.24, 28.46], [4.32, 16.77, 39.42], [1.98, 18.29, 39.23], [1.94, 16.77, 37.23], [4.36, 18.29, 37.26], [4.18, 16.76, 35.01], [1.79, 18.29, 35.01], [1.74, 16.74, 32.73], [4.21, 18.28, 32.94], [3.63, 16.77, 30.68], [1.2, 0.01, 30.56], [1.34, 16.79, 28.44], [3.68, -0.0, 28.64], [4.32, 1.54, 39.42], [1.98, 3.06, 39.23], [1.94, 1.54, 37.23], [4.36, 3.06, 37.26], [4.18, 1.53, 35.01], [1.79, 3.06, 35.01], [1.76, 1.55, 32.74], [4.23, 3.06, 32.93], [3.69, 1.53, 30.73], [1.17, 3.09, 30.47], [1.32, 1.5, 28.46], [3.61, 3.0, 28.55], [4.32, 4.59, 39.42], [1.98, 6.11, 39.23], [1.94, 4.58, 37.23], [4.36, 6.11, 37.26], [4.18, 4.58, 35.01], [1.79, 6.1, 35.01], [1.79, 4.59, 32.71], [4.23, 6.09, 32.93], [3.7, 4.57, 30.66], [1.17, 6.1, 30.43], [1.46, 4.6, 28.35], [3.55, 6.1, 28.45], [4.32, 7.64, 39.42], [1.98, 9.15, 39.23], [1.94, 7.63, 37.23], [4.36, 9.15, 37.26], [4.18, 7.63, 35.01], [1.79, 9.15, 35.01], [1.76, 7.63, 32.72], [4.18, 9.14, 32.94], [3.63, 7.6, 30.69], [1.13, 9.17, 30.54], [1.17, 7.67, 28.44], [3.48, 9.15, 28.64], [4.32, 10.68, 39.42], [1.98, 12.2, 39.23], [1.94, 10.67, 37.23], [4.36, 12.2, 37.26], [4.18, 10.67, 35.01], [1.79, 12.2, 35.01], [1.72, 10.68, 32.75], [4.18, 12.21, 32.93], [3.61, 10.68, 30.73], [1.1, 12.21, 30.47], [1.18, 10.69, 28.44], [3.54, 12.15, 28.54]], "largest_force_eV_per_A": 0.063}, "run_times": ["structure search with the learned potential PET-MAD and D3 (132 atoms): 190 s on 16 vCPUs (Intel Xeon).", "r²SCAN+rVV10 potentials and edges of a bulk crystal in our DFT code (5 atoms): 6 s on 16 vCPUs (AMD EPYC).", "HSE06 band edges of a bulk crystal in our DFT code (5 atoms): 8 s on 16 vCPUs (AMD EPYC).", "r²SCAN+rVV10 relaxation of a slab in our DFT code, 3 runs (60 to 132 atoms): 69 to 705 s each on 16 vCPUs (AMD EPYC, Intel Xeon).", "r²SCAN+rVV10 single point of a slab in our DFT code, 3 runs (60 to 132 atoms): 69 to 485 s each on 16 vCPUs (AMD EPYC, Intel Xeon)."]}